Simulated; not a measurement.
{"subject": "Diffusion of the Al interstitial along the Σ3 (111)[1-10] symmetric tilt boundary of RhAl (CsCl type)", "series": ["Interstitials diffusing along the Σ3 (111)[1-10] symmetric tilt boundary of RhAl (CsCl type), in which the moving element changes", "Diffusion of the Al interstitial along grain boundaries of RhAl (CsCl type), in which the boundary changes"], "method": "Plane-wave PAW r²SCAN, at a cutoff of 450 eV, with no spin–orbit coupling, zero-point energy, tunnelling or entropy. The periodic cell has 112 sites and one defect, 8.4 Å from its images. Its size is fixed, as are the atoms at its second boundary, 12.4 Å away. The perfect crystal's cell has 128 sites, and meshes that are about as dense. The perfect crystal's lowest form was also relaxed in r²SCAN in a cell of 432 sites. That changes its lowest energy by -0.38 eV in r²SCAN, and the segregation energies count from there. PBEsol and RPBE take r²SCAN's change. The perfect crystal's barriers are still the smaller cell's. A learned potential proposed the defect's forms and the hops between them, some of several atoms at once, within about 4.5 Å of the boundary. An optimiser of ours then relaxed on r²SCAN's forces the forms that might be lowest, and the forms and saddles of the lowest routes, aiming at 0.03 eV/Å, on 6 k-points and with a Gaussian smearing of 0.25 eV. Those runs had no spin. Each relaxed hop was traced from end to end, in steps that move no atom by more than about 1 Å, so a short one may have no points but its ends and its top. No frequencies were calculated. Each energy is a single point on 39 k-points, with a search for lower electronic states, extrapolated from a smearing of 0.15 eV. There the program solves a few k-points and interpolates to the rest, and the search's trials take a coarser mesh. The other methods are such single points on r²SCAN's deciding structures, on 39 k-points, scaled to their own volume of RhAl: PBEsol (360 eV, lengths × 0.9977) and RPBE (360 eV, lengths × 1.0142). Lengths, charges and moments are r²SCAN's. A route is a chain of hops that carries the defect on without end, at least partly along the named direction, and its migration barrier is its highest point over that defect's lowest form. Forms with Al on the other element's site, beside an extra atom of that, were sought too, and a barrier counts from one if it's lowest. Hops to them weren't sought systematically, though any that turned up count, and that atom wasn't followed away. The clean boundary has the crystal's composition, and a strongly bound defect may mean that a real one doesn't. Each migration barrier counts from the lowest state in its own cell, so where the boundary binds the mover it can have a higher one than the crystal and still carry more.", "known_errors": "In random cases without a gap, a second search, twice as hard and on another potential, changed the easiest direction's value by 0.03 eV on average (2% of the mean value), and by over 0.1 eV in 4 of 32, and the other direction's by 0.02 eV on average (1% of the mean value), and by over 0.1 eV in 3 of 32. In tests, mostly of metals' grain boundaries, a new search in a cell of about twice the area changed the easiest direction's value by 0.15 eV on average (8% of the mean value), and by over 0.1 eV in 7 of 12, and the other direction's by 0.13 eV on average (6% of the mean value), and by over 0.1 eV in 3 of 11. One ordered boundary or interface at 0 K isn't a real one, which is more disordered and has many routes. ", "lab_check": "Too few measurements could be compared to pass or fail our migration barriers in conducting compounds. The mean error of r²SCAN was 1.56 eV for 3 loosely measured activation energies of guests in films of TiN (205% of their size, with all of ours too high). Such measurements disagree widely, and a film may have open gaps between its grains.", "clean_boundary": {"method": "r²SCAN", "crystal": "CsCl type", "sigma": 3, "disorientation_deg": 60.0, "energy_J_m2": 1.667, "excess_volume_A": 0.4, "work_of_separation_J_m2": 3.26, "roomiest_hole_radius_A": 2.08, "roomiest_hole_radius_in_the_bulk_A": 1.67, "repeat_in_coincidence_cells": 1, "found_by": "A search of 989 trials on interatomic potentials, ranked by the learned PET-MAD, varied the grains' slide, the boundary's number of atoms and its repeat, at the crystal's composition. r²SCAN relaxed the lowest candidates, and this is the lowest of those that ended soundly, or the simplest that ties with it."}, "doubts": ["Some of these results are doubtful; see the notes after them."], "in_the_perfect_crystal": [{"defect": "the Al interstitial", "searched": {"PET-MAD": {"starts": 99, "forms": 3, "paths": 183}, "r²SCAN": {"forms": 2, "paths": 9, "further_tops_looked_at": 12}}, "forms": [{"form": "A", "atoms_between_sites": ["Al", "Al"], "Al_atom_farthest_off_a_site": {"neighbours_A": {"Rh": [2.2, 2.2, 2.67, 2.68, 2.68, 2.68], "Al": [2.2, 2.48, 2.48]}, "next_atom_beyond_those_A": 3.06, "Voronoi_volume_A3": 11.5, "from_the_nearest_Al_site_A": 1.1}, "host_atoms_well_off_their_sites": 2, "over_the_lowest_form_eV": {"r²SCAN": 0.0}}, {"form": "B", "atoms_between_sites": ["Al", "Rh"], "Al_atom_farthest_off_a_site": {"neighbours_A": {"Rh": [2.1, 2.37, 2.38], "Al": [2.31, 2.31]}, "next_atom_beyond_those_A": 2.74, "Voronoi_volume_A3": 11.7, "from_the_nearest_Al_site_A": 1.82, "Bader_charge_e": 1.65}, "host_atoms_well_off_their_sites": 2, "over_the_lowest_form_eV": {"r²SCAN": 0.0}}], "main_hops": [{"hop": 1, "between_forms": ["B", "A"], "atoms_that_move_A": [["Al", 1.03]], "Al_at_the_top": {"neighbours_A": {"Rh": [2.11, 2.28, 2.48], "Al": [2.21, 2.41, 2.55]}, "next_atom_beyond_those_A": 2.71, "Voronoi_volume_A3": 11.6}, "top_over_its_two_ends_eV": {"r²SCAN": [0.19, 0.19]}, "top_over_the_lowest_form_eV": {"r²SCAN": 0.19}}], "lowest_route_in_any_direction": {"hops_in_a_repeat": 4, "repeat_A": 4.21, "highest_hop": 1, "migration_barrier_eV": {"r²SCAN": 0.19, "PBEsol": 0.19, "RPBE": 0.18}}}], "at_the_boundary": [{"defect": "the Al interstitial", "searched": {"PET-MAD": {"starts": 162, "forms": 7, "paths": 26}, "r²SCAN": {"forms": 7, "paths": 1}}, "forms": [{"form": "A", "atoms_between_sites": ["Al"], "Al_atom_farthest_off_a_site": {"height_A": 0.0, "neighbours_A": {"Rh": [2.25, 2.25, 2.49, 2.49, 2.49], "Al": [2.78, 2.78, 2.78, 2.78, 2.8, 2.8]}, "next_atom_beyond_those_A": 3.7, "Voronoi_volume_A3": 12.3, "from_the_nearest_Al_site_A": 2.71}, "host_atoms_well_off_their_sites": 1, "over_the_lowest_form_eV": {"r²SCAN": 0.0}}, {"form": "B", "atoms_between_sites": ["Al", "Al"], "Al_atom_farthest_off_a_site": {"height_A": 0.22, "neighbours_A": {"Rh": [2.25, 2.38, 2.46, 2.52], "Al": [2.59]}, "next_atom_beyond_those_A": 2.85, "Voronoi_volume_A3": 15.0, "from_the_nearest_Al_site_A": 2.11}, "host_atoms_well_off_their_sites": 2, "over_the_lowest_form_eV": {"r²SCAN": 1.19}}, {"form": "C", "atoms_between_sites": ["Al", "Al", "Al"], "Al_atom_farthest_off_a_site": {"height_A": 0.01, "neighbours_A": {"Rh": [2.36, 2.36, 2.47, 2.5], "Al": [2.61, 2.61]}, "next_atom_beyond_those_A": 3.11, "Voronoi_volume_A3": 15.5, "from_the_nearest_Al_site_A": 1.96}, "host_atoms_well_off_their_sites": 3, "over_the_lowest_form_eV": {"r²SCAN": 1.66}}, {"form": "D", "atoms_between_sites": ["Al", "Al"], "Al_atom_farthest_off_a_site": {"height_A": 0.03, "neighbours_A": {"Rh": [2.26, 2.27, 2.49, 2.53, 2.53], "Al": [2.63, 2.8, 2.81, 2.81, 2.83]}, "next_atom_beyond_those_A": 3.02, "Voronoi_volume_A3": 12.7, "from_the_nearest_Al_site_A": 2.69}, "host_atoms_well_off_their_sites": 2, "over_the_lowest_form_eV": {"r²SCAN": 2.29}}, {"form": "E", "antisites": ["Al on Rh"], "atoms_between_sites": ["Rh"], "Al_atom_farthest_off_a_site": {"height_A": 2.48, "neighbours_A": {"Rh": [2.23, 2.62, 2.62, 2.62], "Al": [2.39, 2.58, 2.58, 2.58, 2.72, 2.72, 2.72]}, "next_atom_beyond_those_A": 3.72, "Voronoi_volume_A3": 12.3, "from_the_nearest_Al_site_A": 2.0}, "host_atoms_well_off_their_sites": 2, "over_the_lowest_form_eV": {"r²SCAN": 2.66}}, {"form": "F", "atoms_between_sites": ["Al", "Al", "Al", "Rh", "Rh", "Rh"], "Al_atom_farthest_off_a_site": {"height_A": 0.84, "neighbours_A": {"Rh": [2.34, 2.58, 2.58, 2.6, 2.6, 2.94, 2.98], "Al": [2.52, 2.8, 2.81, 3.09, 3.1]}, "next_atom_beyond_those_A": 3.72, "Voronoi_volume_A3": 14.3, "from_the_nearest_Al_site_A": 1.44}, "host_atoms_well_off_their_sites": 5, "over_the_lowest_form_eV": {"r²SCAN": 3.48}}, {"form": "G", "atoms_between_sites": ["Al", "Al"], "Al_atom_farthest_off_a_site": {"height_A": 4.4, "neighbours_A": {"Rh": [2.21, 2.23], "Al": [2.25]}, "next_atom_beyond_those_A": 2.48, "Voronoi_volume_A3": 11.7, "from_the_nearest_Al_site_A": 1.15}, "host_atoms_well_off_their_sites": 2, "over_the_lowest_form_eV": {"r²SCAN": 6.07}}], "main_hops": [{"hop": 1, "between_forms": ["A", "B"], "atoms_that_move_A": [["Al", 2.1]], "Al_at_the_top": {"height_A": 0.45, "neighbours_A": {"Rh": [2.26, 2.4, 2.48, 2.53], "Al": [2.52]}, "next_atom_beyond_those_A": 2.84, "Voronoi_volume_A3": 15.3}, "top_over_its_two_ends_eV": {"r²SCAN": [1.23, 0.03]}, "top_over_the_lowest_form_eV": {"r²SCAN": 1.23}}], "lowest_route_along_[1-10]": {"hops_in_a_repeat": 2, "repeat_A": {"[1-10]": 2.11, "[11-2]": 3.65}, "highest_hop": 1, "migration_barrier_eV": {"r²SCAN": 1.23, "PBEsol": 1.11, "RPBE": 0.97}}, "lowest_route_along_[11-2]": {"hops_in_a_repeat": 2, "repeat_A": {"[1-10]": 2.11, "[11-2]": 3.65}, "highest_hop": 1, "migration_barrier_eV": {"r²SCAN": 1.23, "PBEsol": 1.11, "RPBE": 0.97}}}], "result": {"in the perfect crystal": {"migration_barrier_eV": {"r²SCAN": 0.19, "PBEsol": 0.19, "RPBE": 0.18}}, "along [1-10]": {"migration_barrier_eV": {"r²SCAN": 1.23, "PBEsol": 1.11, "RPBE": 0.97}}, "along [11-2]": {"migration_barrier_eV": {"r²SCAN": 1.23, "PBEsol": 1.11, "RPBE": 0.97}}, "segregation_energy_eV_negative_if_bound": {"r²SCAN": -6.44, "PBEsol": -6.32, "RPBE": -5.76}, "easiest_top_over_the_lowest_state_in_the_perfect_crystal_eV": {"r²SCAN": -5.21, "PBEsol": -5.21, "RPBE": -4.79}, "easiest_direction_less_the_perfect_crystal_eV": {"r²SCAN": 1.04, "PBEsol": 0.92, "RPBE": 0.79}, "agreement": "The methods agree on the sign. In r²SCAN, PBEsol and RPBE the migration barrier is higher along the boundary. They span 0.25 eV, or 24% of the largest.", "with_the_segregation_energy_counted": {"about": "That difference plus the segregation energy is the change in the activation energy of the flux that this defect carries, while it's dilute and in equilibrium with the perfect crystal. A strongly bound one soon fills its sites, and then gains less. Another defect may carry more.", "easiest_direction_less_the_perfect_crystal_eV": {"r²SCAN": -5.4, "PBEsol": -5.4, "RPBE": -4.97}, "agreement": "The methods agree on the sign. In r²SCAN, PBEsol and RPBE that flux has a lower activation energy along the boundary. They span 0.43 eV, or 8% of the largest."}, "log10_rates": {"about": "The common logarithm of (kT/h) exp(−E/kT), per second, with that migration barrier as E. The prefactor is assumed, and entropies and correlation are left out, so it may be off by a few powers of ten. It's for a defect that is already there.", "at_100_C": {"easiest direction": {"r²SCAN": -3.7, "PBEsol": -2.1, "RPBE": -0.2, "spread": 3.5}, "perfect crystal": {"r²SCAN": 10.3, "PBEsol": 10.3, "RPBE": 10.5, "spread": 0.2}}, "at_400_C": {"easiest direction": {"r²SCAN": 3.9, "PBEsol": 4.8, "RPBE": 5.9, "spread": 2.0}, "perfect crystal": {"r²SCAN": 11.7, "PBEsol": 11.7, "RPBE": 11.8, "spread": 0.1}}}}, "structures": {"of": "the Al interstitial, at the boundary, relaxed in r²SCAN", "cell_A": [[8.4246, 0.0, 0.0], [4.2123, 7.2959, 0.0], [0.0, 0.0, 24.8671]], "boundary_at_z_A": 12.43, "symbols": "Rh Rh Rh Rh Rh Rh Rh Rh Rh Rh Rh Rh Al Al Al Al Al Al Al Al Rh Rh Rh Rh Rh Rh Rh Rh Rh Rh Rh Rh Rh Rh Rh Rh Rh Rh Rh Rh Rh Rh Rh Rh Rh Rh Rh Rh Rh Rh Rh Rh Rh Rh Rh Rh Rh Rh Rh Rh Rh Rh Rh Rh Al Al Al Al Al Al Al Al Al Al Al Al Al Al Al Al Al Al Al Al Al Al Al Al Al Al Al Al Al Al Al Al Al Al Al Al Al Al Al Al Al Al Al Al Al Al Al Al Al", "lowest_form_A": [[2.11, 1.22, 0.0], [4.21, 2.43, 1.93], [4.21, 2.43, 22.93], [4.21, 4.86, 0.0], [6.32, 6.08, 1.93], [6.32, 6.08, 22.93], [6.32, 1.22, 0.0], [8.43, 2.43, 1.93], [8.43, 2.43, 22.93], [8.43, 4.86, 0.0], [10.53, 6.08, 1.93], [10.53, 6.08, 22.93], [0.0, 0.0, 1.22], [0.0, 0.0, 23.64], [2.11, 3.65, 1.22], [2.11, 3.65, 23.64], [4.21, 0.0, 1.22], [4.21, 0.0, 23.64], [6.32, 3.65, 1.22], [6.32, 3.65, 23.64], [0.0, -0.0, 3.66], [2.1, 1.21, 5.32], [4.21, 2.43, 7.02], [0.0, -0.0, 8.71], [2.11, 1.21, 10.45], [4.21, 2.42, 12.43], [2.11, 1.21, 14.42], [0.0, -0.01, 16.16], [4.21, 2.43, 17.85], [2.1, 1.21, 19.54], [0.0, -0.0, 21.21], [2.11, 3.65, 3.66], [4.21, 4.86, 5.32], [6.31, 6.08, 7.02], [2.12, 3.64, 8.7], [4.21, 4.86, 10.45], [6.27, 6.1, 12.43], [4.21, 4.86, 14.41], [2.12, 3.63, 16.17], [6.31, 6.08, 17.84], [4.21, 4.86, 19.54], [2.11, 3.65, 21.21], [4.21, 0.0, 3.66], [6.32, 1.21, 5.32], [8.43, 2.42, 7.02], [4.21, 0.01, 8.7], [6.32, 1.21, 10.45], [8.43, 2.35, 12.43], [6.32, 1.21, 14.42], [4.21, 0.01, 16.17], [8.42, 2.42, 17.84], [6.32, 1.21, 19.54], [4.21, -0.0, 21.21], [6.32, 3.65, 3.66], [8.42, 4.86, 5.29], [10.54, 6.08, 7.02], [6.31, 3.64, 8.7], [8.43, 4.86, 10.19], [10.58, 6.1, 12.43], [8.42, 4.86, 14.68], [6.31, 3.63, 16.17], [10.54, 6.08, 17.84], [8.42, 4.86, 19.58], [6.32, 3.65, 21.21], [2.11, 1.22, 2.69], [4.21, 2.43, 4.45], [0.0, -0.0, 6.18], [2.11, 1.21, 7.9], [6.28, 3.62, 11.17], [0.0, -0.01, 11.18], [0.0, -0.01, 13.69], [4.21, 2.42, 15.21], [2.11, 1.21, 16.96], [0.0, -0.0, 18.69], [4.21, 2.43, 20.42], [2.11, 1.22, 22.17], [4.21, 4.86, 2.69], [6.32, 6.08, 4.45], [2.11, 3.64, 6.17], [4.21, 4.86, 7.91], [6.29, 6.09, 9.65], [2.15, 3.62, 11.17], [2.15, 3.61, 13.7], [6.29, 6.09, 15.22], [4.21, 4.85, 16.96], [2.11, 3.64, 18.69], [6.31, 6.08, 20.42], [4.21, 4.86, 22.17], [6.32, 1.22, 2.69], [8.43, 2.43, 4.45], [4.21, 0.0, 6.17], [6.31, 1.21, 7.9], [8.43, 2.4, 9.65], [4.21, 0.04, 11.17], [4.21, 0.04, 13.7], [8.42, 2.4, 15.21], [6.31, 1.21, 16.96], [4.21, 0.0, 18.69], [8.43, 2.42, 20.42], [6.32, 1.22, 22.17], [8.42, 4.86, 2.68], [10.54, 6.08, 4.45], [6.31, 3.64, 6.17], [8.43, 4.86, 7.76], [10.56, 6.09, 9.65], [8.43, 4.84, 12.44], [6.28, 3.61, 13.7], [10.56, 6.09, 15.22], [8.43, 4.86, 17.1], [6.31, 3.64, 18.69], [10.54, 6.08, 20.42], [8.43, 4.86, 22.19], [4.21, 2.43, 9.66]], "top_of_the_easiest_route_A": [[2.11, 1.22, 0.0], [4.21, 2.43, 1.93], [4.21, 2.43, 22.93], [4.21, 4.86, 0.0], [6.32, 6.08, 1.93], [6.32, 6.08, 22.93], [6.32, 1.22, 0.0], [8.43, 2.43, 1.93], [8.43, 2.43, 22.93], [8.43, 4.86, 0.0], [10.53, 6.08, 1.93], [10.53, 6.08, 22.93], [0.0, 0.0, 1.22], [0.0, 0.0, 23.64], [2.11, 3.65, 1.22], [2.11, 3.65, 23.64], [4.21, 0.0, 1.22], [4.21, 0.0, 23.64], [6.32, 3.65, 1.22], [6.32, 3.65, 23.64], [0.01, -0.08, 3.66], [2.13, 1.07, 5.31], [4.26, 2.21, 7.0], [0.04, -0.3, 8.69], [2.13, 0.89, 10.38], [4.2, 2.01, 12.1], [2.07, 1.43, 14.4], [-0.05, 0.29, 16.2], [4.17, 2.62, 17.87], [2.08, 1.35, 19.56], [-0.02, 0.08, 21.22], [2.12, 3.56, 3.65], [4.24, 4.71, 5.31], [6.34, 5.87, 7.01], [2.17, 3.37, 8.67], [4.28, 4.55, 10.46], [6.23, 6.26, 12.67], [4.05, 5.21, 14.69], [2.06, 3.85, 16.22], [6.28, 6.28, 17.87], [4.19, 4.99, 19.58], [2.09, 3.72, 21.22], [4.22, -0.08, 3.65], [6.34, 1.07, 5.31], [8.45, 2.21, 7.01], [4.24, -0.29, 8.68], [6.34, 0.82, 10.37], [8.5, 2.08, 12.13], [6.26, 1.49, 14.34], [4.16, 0.28, 16.2], [8.38, 2.62, 17.86], [6.29, 1.35, 19.55], [4.2, 0.08, 21.22], [6.33, 3.56, 3.65], [8.45, 4.71, 5.3], [10.57, 5.86, 7.01], [6.36, 3.39, 8.69], [8.5, 4.52, 10.29], [10.48, 5.77, 12.3], [8.46, 5.19, 14.7], [6.27, 3.88, 16.16], [10.49, 6.27, 17.86], [8.4, 4.99, 19.58], [6.3, 3.72, 21.21], [2.11, 1.18, 2.69], [4.23, 2.32, 4.44], [0.03, -0.19, 6.17], [2.14, 0.96, 7.88], [6.38, 3.06, 11.15], [0.01, -0.34, 11.19], [-0.1, 0.19, 13.71], [4.19, 2.68, 15.2], [2.06, 1.44, 16.96], [-0.04, 0.17, 18.7], [4.19, 2.53, 20.42], [2.1, 1.25, 22.17], [4.22, 4.83, 2.69], [6.33, 5.97, 4.45], [2.14, 3.46, 6.17], [4.26, 4.61, 7.87], [6.36, 5.77, 9.68], [2.15, 3.3, 11.22], [2.09, 3.8, 13.76], [6.26, 6.29, 15.27], [4.18, 5.06, 17.09], [2.07, 3.8, 18.71], [6.3, 6.18, 20.42], [4.21, 4.89, 22.19], [6.32, 1.18, 2.69], [8.44, 2.32, 4.44], [4.24, -0.19, 6.17], [6.35, 0.96, 7.88], [8.48, 2.1, 9.57], [4.21, -0.38, 11.18], [4.18, 0.16, 13.7], [8.34, 2.69, 15.11], [6.28, 1.46, 16.93], [4.19, 0.17, 18.7], [8.4, 2.53, 20.42], [6.31, 1.25, 22.17], [8.43, 4.83, 2.68], [10.55, 5.97, 4.44], [6.34, 3.46, 6.17], [8.46, 4.62, 7.81], [10.59, 5.74, 9.62], [8.02, 4.46, 12.6], [4.91, 4.16, 12.88], [10.47, 6.44, 15.25], [8.37, 5.06, 17.1], [6.28, 3.8, 18.66], [10.51, 6.18, 20.42], [8.42, 4.89, 22.19], [4.24, 2.12, 9.57]]}, "notes_on_the_results": {"doubts": ["For the Al interstitial, at the boundary: at its highest point in either direction the two sides have sheared by 0.6 Å, which one defect couldn't do to a wide boundary, so that barrier may depend on the cell's width."]}, "run_times": ["search for forms and paths on the learned potential PET-MAD (113 atoms): 727 s on 16 vCPUs (AMD EPYC).", "r²SCAN relaxations of forms, paths and saddles in the DFT code, 23 runs (113 to 129 atoms): 114 to 5,544 s each on 8 vCPUs (AMD EPYC, Intel Xeon).", "search for forms and paths on the learned potential PET-MAD, 13 runs (113 to 129 atoms): 2 to 2,689 s each on 8 vCPUs (AMD EPYC, Intel Xeon).", "r²SCAN single point, with a search for lower electronic states, in the DFT code, 9 runs (112 to 113 atoms): 558 to 819 s each on 8 vCPUs (AMD EPYC, Intel Xeon).", "PBEsol stresses of the perfect crystal, for its lattice, in the DFT code (2 atoms): 10 s on 16 vCPUs (AMD EPYC).", "PBEsol single point, with a search for lower electronic states, in the DFT code, 3 runs (112 to 113 atoms): 327 to 338 s each on 8 vCPUs (Intel Xeon).", "RPBE stresses of the perfect crystal, for its lattice, in the DFT code (2 atoms): 8 s on 16 vCPUs (AMD EPYC).", "RPBE single point, with a search for lower electronic states, in the DFT code, 3 runs (112 to 113 atoms): 249 to 340 s each on 8 vCPUs (AMD EPYC, Intel Xeon).", "r²SCAN single point, with a search for lower electronic states, in the DFT code, 3 runs (129 atoms): 26 to 28 s each on one H200.", "PBEsol single point, with a search for lower electronic states, in the DFT code, 3 runs (129 atoms): 15 to 18 s each on one H200.", "RPBE single point, with a search for lower electronic states, in the DFT code, 3 runs (129 atoms): 16 to 21 s each on one H200.", "r²SCAN single point, with a search for lower electronic states, in the DFT code (128 atoms): 207 s on 16 vCPUs (AMD EPYC).", "PBEsol single point, with a search for lower electronic states, in the DFT code (128 atoms): 87 s on 16 vCPUs (AMD EPYC).", "RPBE single point, with a search for lower electronic states, in the DFT code (128 atoms): 80 s on 16 vCPUs (AMD EPYC).", "r²SCAN relaxation (129 atoms): 269 s on 8 vCPUs (AMD EPYC).", "r²SCAN single point, with a search for lower electronic states, in the DFT code, 3 runs (129 to 433 atoms): 38 to 133 s each on one H100.", "r²SCAN relaxation (433 atoms): 16 s on one H100."]}